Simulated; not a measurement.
{"series": "Pairs of C on a site of O with a defect on a site of O in monoclinic ZrO2, at the charge +1", "what_changes": "the partner", "about": "These values are gathered from the members' own records, and the series may have further members that aren't given here. A pair of members is compared in the methods that have both. The methods disagree on it if two put it in opposite orders, each by more than any stated margin, and it's otherwise too close to tell if one is within that margin. Signs are counted likewise. A percentage is null where the mean size is within the margin. Agreement between methods doesn't show that they're right.", "quantities": [{"quantity": "the relaxation volume with the Fermi level tied to the conduction band's edge, in Å³", "methods_and_checks": ["Plane-wave PAW DFT, from supercells' stresses, with each method on its own lattice. Against measurements, and as a share of their mean size, HSE06 missed the volumes of 12 dopants in Si, Ge, GaAs and diamond by 20% on average, the pressure shifts of 16 levels in Si, Ge, GaAs and InP by 19%, and the traceless dipoles of 6 defects in Si and diamond by 26%, with every clear sign right. Most of those levels' shifts are largely the band's own. No other host was checked, and so no oxide or nitride."], "members": [{"member": "C on a site of O", "HSE06": 1.8, "DD-r²SCAN": 2.3, "r²SCAN": 2.4}, {"member": "N on a site of O", "HSE06": 1.1, "DD-r²SCAN": 2.4, "r²SCAN": 2.6}], "agreement": {"margin": 0.7, "all methods": {"on_each_member's_sign": {"agree": 2, "disagree": 0}, "on_each_pair's_order": {"agree": 0, "disagree": 0, "too_close_to_tell": 1}}, "DD-r²SCAN against HSE06": {"on_each_member's_sign": {"agree": 2, "disagree": 0}, "on_each_pair's_order": {"agree": 0, "disagree": 0, "too_close_to_tell": 1}, "mean_difference": 0.9, "mean_absolute_difference_as_percent_of_the_mean_size": 62.1, "mean_absolute_difference_in_changes_between_members_as_percent_of_their_mean_size": null}, "r²SCAN against HSE06": {"on_each_member's_sign": {"agree": 2, "disagree": 0}, "on_each_pair's_order": {"agree": 0, "disagree": 0, "too_close_to_tell": 1}, "mean_difference": 1.05, "mean_absolute_difference_as_percent_of_the_mean_size": 72.4, "mean_absolute_difference_in_changes_between_members_as_percent_of_their_mean_size": null}}}]}